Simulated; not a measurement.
{"material": "P-3m1 Ba₃MgNb₂O₉(11-20) on F-43m InP(110)", "family": "junctions of semiconductors and insulators", "design": {"substrate": "InP", "film": "Ba3MgNb2O9", "fit": 1}, "method": "One abrupt interface between two stoichiometric slabs in vacuum, at 0 K, with the film strained to the substrate. Indices are on the axes of each space group's standard setting. Each crystal was relaxed beforehand in r²SCAN+rVV10 in VASP. The learned potential PET-MAD ranked its faces and endings, and with D3 chose the arrangement, and but for magnetic metals and some other magnets set the film's thinning and inner displacements and each slab's far face, which DFT holds as they are. r²SCAN+rVV10 in our DFT code (PAW, 480 eV, dipole correction) relaxed up to 6 Å on each side of the interface, and the same atoms of each slab alone, for up to three pairs of endings. The values are those of the pair with the highest work of separation less the cost of its two cuts, which is the potential's less what the bare slabs gain in DFT. Band edges are those of the unstrained bulk crystals in HSE06, plus any spin–orbit shift from r²SCAN in VASP, lined up by the atoms' potentials in each slab's middle, and followed to the interface along any field there.", "check_against_measurements": {"summary": "The valence offsets were compared with published measurements on 103 pairs, whatever face was measured, and the conduction offsets on 40, many of them derived from measured gaps. They were 0.91 and 0.93 eV off (root mean square). Half of the valence offsets were within 0.38 eV, but 19 missed by over 1 eV, and the worst by 3.9 eV. Sorted afterwards, those with a face that is said to be made neutral by a partly filled plane, or with a warning of a field, did no better than predicting no change, and those with a gap of over 6 eV were about 1.2 eV off. The work and the dipole are unchecked. About a fifth of the library was added after this comparison: most of its magnets, ordered alloys and semimetals, every crystal of over 24 atoms, and those with Pr, Nd or a noble gas.", "properties": {"valence offset": {"bar": "missed, with a mean error in a change of 0.92 eV, against a bar of 0.35 and 1.76 for predicting no change", "least_change_taken_as_resolved": "0.95 eV"}, "conduction offset": {"bar": "missed, with a mean error in a change of 0.70 eV, against a bar of 0.35 and 1.42 for predicting no change", "least_change_taken_as_resolved": "0.95 eV"}}}, "known_limit": "Our DFT code often warns that a k-mesh, which is shifted off Γ, lacks the crystal's symmetry. For 107 bulk crystals with that warning, the HSE06 gaps were within 0.1 eV of VASP's. Its effect on the slabs is untested.", "warnings": ["Nothing tests how far the two crystals would react in time, or whether this interface could be grown. Other faces, endings or oxygen contents can give very different values."], "caution": "Some of these results are doubtful; see the notes after them.", "substrate": {"formula": "InP", "space_group": "F-43m", "lattice_lengths_A": [5.886, 5.886, 5.886], "face": "(110)", "cells_in_the_ending": 1, "outer_planes_before_relaxing": "InP, InP at 2.1 Å", "on_the_relaxed_bare_face": "each element's outermost atom lies at a depth of 0.0 Å for P and 0.7 Å for In", "hse06_gap_eV": 1.38, "r2scan_rvv10_gap_without_spin_orbit_coupling_eV": 1.06, "spin_orbit_coupling_included": true, "bare_ionisation_energy_eV": 5.61, "bare_electron_affinity_eV": 4.23}, "film": {"formula": "Ba3MgNb2O9", "space_group": "P-3m1", "lattice_lengths_A": [5.762, 5.762, 7.072], "face": "(11-20)", "cells_in_the_ending": 1, "outer_planes_before_relaxing": "O₃, Ba₃MgNb₂O₃ at 1.4 Å, O₆ at 2.9 Å (the cut goes through a plane of O₆, and leaves it partly filled, with O₃)", "on_the_relaxed_bare_face": "each element's outermost atom lies at a depth of 0.0 Å for O, 1.0 Å for Ba, 1.2 Å for Nb and 1.7 Å for Mg", "note": "The lattice lengths are the unstrained crystal's, and the bare levels the strained film's.", "hse06_gap_eV": 4.26, "r2scan_rvv10_gap_without_spin_orbit_coupling_eV": 3.29, "spin_orbit_coupling_included": true, "bare_ionisation_energy_eV": 7.05, "bare_electron_affinity_eV": 2.79}, "fit": "1 cell of Ba₃MgNb₂O₉(11-20) on 3 of InP(110), with [0001] along [1-1-2], in 73.5 Å² and 171 atoms; the film is strained by +2.2% and +1.9% in the plane and −1.0% along its normal", "values": {"valence_offset_eV": -2.74, "conduction_offset_eV": 0.13, "work_of_separation_J_per_m2": 0.97, "shortest_distance_across_A": 2.18, "interface_dipole_eV": -1.31, "alignment": "between types I and II, as the two conduction edges are nearly level"}, "standard_errors": {}, "definitions": {"valence_offset_eV": "The film's valence edge less the substrate's.", "conduction_offset_eV": "The film's conduction edge less the substrate's.", "work_of_separation_J_per_m2": "The energy to part the interface into two relaxed slabs, with the film still strained.", "shortest_distance_across_A": "The shortest distance between an atom of the substrate and one of the film.", "interface_dipole_eV": "How far joining raises the film's levels against the substrate's, from where a common vacuum level puts them."}, "search": ["the learned potential PET-MAD, with D3's dispersion, relaxed 32 placings, and has a work of separation of 0.94 J/m² for this one", "InP ends, before relaxing and in one cell of its face, in InP, InP at 2.1 Å", "Ba₃MgNb₂O₉ ends, before relaxing and in one cell of its face, in O₃, Ba₃MgNb₂O₃ at 1.4 Å, O₆ at 2.9 Å (the cut goes through a plane of O₆, and leaves it partly filled, with O₃)"], "other_endings": [], "bonding": "shortest distance across 2.18 Å (O–In, the film's atom first); contacts within 1.17 times their covalent radii and 0.7 Å of both atoms' shortest: O–In 4.1 per nm² at 2.18–2.26 Å, Mg–P 1.4 per nm² at 2.76 Å, Ba–P 2.7 per nm² at 3.11–3.21 Å", "structure": {"cell_A": [[4.162, 5.886, 0.0], [-8.324, 5.886, 0.0], [0.0, 0.0, 56.0]], "symbols": "In P In P In P In P In P In P In P In P In P In P In P In P In P In P In P In P In P In P In P In P In P In P In P In P In P In P In P In P In P In P In P In P In P O O O Ba Ba Ba Mg Nb Nb O O O O O O O O O Ba Ba Ba Mg Nb Nb O O O O O O O O O Ba Ba Ba Mg Nb Nb O O O O O O O O O Ba Ba Ba Mg Nb Nb O O O O O O O O O Ba Ba Ba Mg Nb Nb O O O O O O O O O Ba Ba Ba Mg Nb Nb O O O O O O O O O Ba Ba Ba Mg Nb Nb O O O O O O", "substrate_atoms": 66, "positions_from_the_learned_potential_A": [[-4.16, 5.47, 7.49], [-2.08, 10.12, 6.83], [-2.08, 8.82, 9.05], [-4.16, 7.35, 9.15], [-4.16, 5.87, 11.24], [-2.08, 10.27, 11.18], [-2.08, 8.83, 13.29], [-4.16, 7.36, 13.29], [-4.16, 5.89, 15.37], [-2.08, 10.3, 15.37], [-2.08, 8.83, 17.45], [-4.16, 7.36, 17.45], [-4.16, 5.89, 19.53], [-2.08, 10.3, 19.53], [-2.08, 8.83, 21.61], [-4.16, 7.36, 21.61], [-4.15, 5.93, 23.72], [-6.2, 4.39, 23.76], [-2.06, 8.97, 26.02], [-4.12, 7.46, 25.79], [-3.99, 5.68, 27.57], [-6.29, 4.65, 28.18], [-4.16, 11.35, 7.49], [2.08, 4.23, 6.83], [-6.24, 8.82, 9.05], [0.0, 1.47, 9.15], [-4.16, 11.75, 11.24], [2.08, 4.38, 11.18], [2.08, 2.94, 13.29], [0.0, 1.47, 13.29], [0.0, 0.0, 15.37], [2.08, 4.41, 15.37], [2.08, 2.94, 17.45], [0.0, 1.47, 17.45], [0.0, 0.0, 19.53], [2.08, 4.41, 19.53], [2.08, 2.94, 21.61], [0.0, 1.47, 21.61], [-4.13, 11.71, 23.66], [2.06, 4.42, 23.7], [2.07, 2.95, 25.8], [0.0, 1.45, 25.67], [3.95, 5.94, 27.77], [2.07, 4.18, 28.01], [-0.0, 5.47, 7.49], [-2.08, 4.23, 6.83], [-2.08, 2.93, 9.05], [0.0, 7.35, 9.15], [0.0, 5.87, 11.24], [-2.08, 4.38, 11.18], [-2.08, 2.94, 13.29], [-0.0, 7.36, 13.29], [0.0, 5.89, 15.37], [-2.08, 4.41, 15.37], [-2.08, 2.94, 17.45], [-0.0, 7.36, 17.45], [0.0, 5.89, 19.53], [-2.08, 4.41, 19.53], [-2.08, 2.94, 21.61], [-0.0, 7.36, 21.61], [-0.05, 5.89, 23.68], [-2.11, 4.41, 23.63], [-2.12, 2.82, 25.59], [-0.07, 7.33, 25.77], [-0.09, 5.56, 27.59], [-2.12, 4.08, 27.68], [-2.98, 5.86, 48.91], [-1.37, 1.81, 49.1], [-0.18, 6.9, 49.17], [-4.9, 7.29, 47.7], [1.67, 5.5, 47.87], [-3.38, 3.44, 48.2], [-2.86, 10.39, 47.53], [-0.25, 2.23, 47.74], [-1.55, 6.7, 48.02], [-0.62, 4.14, 47.81], [-7.49, 6.43, 47.89], [-2.24, 8.5, 47.92], [-0.23, 6.82, 46.46], [-1.41, 1.8, 46.35], [1.42, 2.89, 46.49], [-2.89, 6.02, 46.27], [-5.48, 4.97, 46.44], [-4.36, 9.81, 46.43], [-0.8, 4.46, 45.03], [-2.13, 8.33, 44.96], [-7.68, 6.36, 44.88], [1.23, 7.33, 44.99], [-4.21, 5.31, 44.99], [-5.62, 9.37, 44.99], [-4.97, 7.38, 44.96], [-3.54, 3.52, 44.99], [1.96, 5.27, 44.97], [-4.31, 9.77, 43.59], [-5.58, 4.94, 43.59], [-2.86, 5.88, 43.55], [1.3, 2.94, 43.55], [-1.41, 1.99, 43.52], [-0.15, 6.83, 43.52], [-4.95, 7.36, 42.13], [1.99, 5.4, 42.13], [-3.55, 3.43, 42.13], [-2.86, 10.3, 42.13], [-0.14, 2.38, 42.13], [-1.42, 6.45, 42.13], [-0.78, 4.41, 42.13], [-7.75, 6.47, 42.13], [-2.14, 8.24, 42.13], [-0.15, 6.83, 40.73], [-1.42, 2.0, 40.74], [1.3, 2.94, 40.7], [-2.86, 5.89, 40.7], [-5.57, 4.94, 40.67], [-4.31, 9.78, 40.67], [-0.78, 4.41, 39.27], [-2.18, 8.34, 39.27], [-7.71, 6.38, 39.27], [1.3, 7.36, 39.27], [-4.3, 5.32, 39.27], [-5.59, 9.39, 39.27], [-4.94, 7.36, 39.27], [-3.58, 3.52, 39.27], [2.02, 5.3, 39.27], [-4.31, 9.77, 37.88], [-5.58, 4.94, 37.88], [-2.86, 5.88, 37.85], [1.3, 2.94, 37.84], [-1.41, 1.99, 37.82], [-0.15, 6.83, 37.81], [-4.95, 7.36, 36.42], [1.99, 5.4, 36.42], [-3.55, 3.43, 36.42], [-2.86, 10.3, 36.42], [-0.14, 2.38, 36.42], [-1.42, 6.45, 36.42], [-0.78, 4.41, 36.42], [-7.75, 6.47, 36.42], [-2.14, 8.24, 36.42], [-0.15, 6.83, 35.03], [-1.42, 2.0, 35.03], [1.3, 2.94, 34.99], [-2.86, 5.89, 34.99], [-5.57, 4.94, 34.96], [-4.31, 9.78, 34.96], [-0.81, 4.44, 33.56], [-2.16, 8.34, 33.61], [-7.69, 6.36, 33.63], [1.23, 7.35, 33.58], [-4.25, 5.31, 33.56], [-5.6, 9.38, 33.57], [-4.96, 7.38, 33.54], [-3.56, 3.51, 33.58], [1.99, 5.29, 33.6], [-4.37, 9.8, 32.1], [-5.46, 4.93, 32.1], [-2.83, 5.89, 32.24], [1.31, 2.98, 32.09], [-1.51, 1.84, 32.08], [-0.22, 6.8, 32.12], [-5.02, 7.44, 30.74], [1.73, 5.46, 30.83], [-3.56, 3.46, 30.51], [-2.83, 10.39, 30.88], [-0.23, 2.29, 30.81], [-1.62, 6.61, 30.69], [-0.76, 4.16, 30.72], [-7.47, 6.5, 30.94], [-2.19, 8.37, 30.87], [-0.25, 6.75, 29.39], [-0.94, 1.53, 29.27], [-3.16, 6.07, 29.62]], "relaxed_positions_A": [[-4.16, 5.47, 7.49], [-2.08, 10.12, 6.83], [-2.08, 8.82, 9.05], [-4.16, 7.35, 9.15], [-4.16, 5.87, 11.24], [-2.08, 10.27, 11.18], [-2.08, 8.83, 13.29], [-4.16, 7.36, 13.29], [-4.16, 5.89, 15.37], [-2.08, 10.3, 15.37], [-2.08, 8.83, 17.45], [-4.16, 7.36, 17.45], [-4.16, 5.89, 19.53], [-2.08, 10.3, 19.53], [-2.08, 8.83, 21.61], [-4.16, 7.36, 21.61], [-4.16, 5.93, 23.71], [-6.2, 4.38, 23.78], [-2.06, 8.97, 26.04], [-4.12, 7.45, 25.8], [-3.96, 5.65, 27.56], [-6.28, 4.64, 28.2], [-4.16, 11.35, 7.49], [2.08, 4.23, 6.83], [-6.24, 8.82, 9.05], [0.0, 1.47, 9.15], [-4.16, 11.75, 11.24], [2.08, 4.38, 11.18], [2.08, 2.94, 13.29], [0.0, 1.47, 13.29], [0.0, 0.0, 15.37], [2.08, 4.41, 15.37], [2.08, 2.94, 17.45], [0.0, 1.47, 17.45], [0.0, 0.0, 19.53], [2.08, 4.41, 19.53], [2.08, 2.94, 21.61], [0.0, 1.47, 21.61], [-4.13, 11.7, 23.65], [2.06, 4.41, 23.71], [2.07, 2.95, 25.81], [0.01, 1.44, 25.68], [3.97, 5.95, 27.77], [2.08, 4.18, 28.03], [-0.0, 5.47, 7.49], [-2.08, 4.23, 6.83], [-2.08, 2.93, 9.05], [0.0, 7.35, 9.15], [0.0, 5.87, 11.24], [-2.08, 4.38, 11.18], [-2.08, 2.94, 13.29], [0.0, 7.36, 13.29], [0.0, 5.89, 15.37], [-2.08, 4.41, 15.37], [-2.08, 2.94, 17.45], [0.0, 7.36, 17.45], [0.0, 5.89, 19.53], [-2.08, 4.41, 19.53], [-2.08, 2.94, 21.61], [0.0, 7.36, 21.61], [-0.04, 5.89, 23.68], [-2.11, 4.42, 23.63], [-2.1, 2.83, 25.59], [-0.07, 7.34, 25.77], [-0.08, 5.55, 27.59], [-2.09, 4.05, 27.72], [-2.99, 5.87, 48.9], [-1.38, 1.81, 49.09], [-0.19, 6.9, 49.16], [-4.9, 7.3, 47.69], [1.66, 5.51, 47.86], [-3.39, 3.44, 48.19], [-2.87, 10.39, 47.52], [-0.26, 2.24, 47.73], [-1.56, 6.71, 48.01], [-0.62, 4.14, 47.8], [-7.5, 6.44, 47.88], [-2.24, 8.5, 47.91], [-0.24, 6.82, 46.46], [-1.42, 1.8, 46.35], [1.41, 2.89, 46.48], [-2.9, 6.03, 46.26], [-5.49, 4.97, 46.43], [-4.36, 9.82, 46.42], [-0.8, 4.46, 45.02], [-2.14, 8.33, 44.95], [-7.69, 6.36, 44.88], [1.23, 7.33, 44.98], [-4.22, 5.31, 44.98], [-5.63, 9.38, 44.98], [-4.98, 7.39, 44.95], [-3.55, 3.52, 44.98], [1.95, 5.27, 44.96], [-4.32, 9.78, 43.58], [-5.59, 4.95, 43.58], [-2.87, 5.89, 43.54], [1.29, 2.95, 43.54], [-1.42, 2.0, 43.51], [-0.16, 6.84, 43.51], [-4.95, 7.36, 42.12], [1.98, 5.4, 42.12], [-3.56, 3.44, 42.12], [-2.87, 10.3, 42.12], [-0.15, 2.39, 42.12], [-1.43, 6.45, 42.12], [-0.79, 4.42, 42.12], [-7.75, 6.47, 42.12], [-2.15, 8.25, 42.12], [-0.16, 6.83, 40.72], [-1.43, 2.0, 40.73], [1.29, 2.94, 40.69], [-2.87, 5.89, 40.69], [-5.58, 4.94, 40.66], [-4.32, 9.78, 40.66], [-0.79, 4.42, 39.26], [-2.18, 8.34, 39.27], [-7.72, 6.38, 39.26], [1.29, 7.36, 39.26], [-4.31, 5.33, 39.26], [-5.59, 9.39, 39.26], [-4.95, 7.36, 39.26], [-3.59, 3.53, 39.26], [2.01, 5.31, 39.26], [-4.32, 9.78, 37.87], [-5.59, 4.95, 37.87], [-2.87, 5.89, 37.84], [1.29, 2.95, 37.84], [-1.42, 2.0, 37.81], [-0.16, 6.84, 37.81], [-4.95, 7.36, 36.41], [1.98, 5.4, 36.41], [-3.56, 3.44, 36.41], [-2.87, 10.3, 36.41], [-0.15, 2.39, 36.41], [-1.43, 6.45, 36.41], [-0.79, 4.42, 36.41], [-7.75, 6.47, 36.41], [-2.15, 8.25, 36.41], [-0.16, 6.83, 35.02], [-1.43, 2.0, 35.02], [1.29, 2.94, 34.98], [-2.87, 5.89, 34.98], [-5.58, 4.94, 34.95], [-4.32, 9.78, 34.95], [-0.81, 4.45, 33.55], [-2.16, 8.34, 33.6], [-7.69, 6.36, 33.61], [1.22, 7.35, 33.57], [-4.26, 5.31, 33.54], [-5.61, 9.39, 33.56], [-4.97, 7.38, 33.54], [-3.57, 3.52, 33.58], [1.98, 5.29, 33.6], [-4.37, 9.81, 32.1], [-5.47, 4.93, 32.1], [-2.84, 5.89, 32.25], [1.31, 2.98, 32.08], [-1.52, 1.86, 32.08], [-0.24, 6.81, 32.12], [-5.02, 7.45, 30.71], [1.73, 5.48, 30.83], [-3.58, 3.45, 30.5], [-2.83, 10.39, 30.87], [-0.23, 2.31, 30.81], [-1.62, 6.6, 30.68], [-0.77, 4.18, 30.74], [-7.48, 6.51, 30.94], [-2.19, 8.37, 30.87], [-0.25, 6.76, 29.39], [-0.94, 1.54, 29.27], [-3.15, 6.06, 29.62]], "largest_force_eV_per_A": 0.058}, "notes_on_the_results": {"warnings": ["Ba₃MgNb₂O₉'s bare levels, and so the dipole, are those of its partly filled plane, and may be far from a real surface's. So may the line-up, where the crystals hardly bond."]}, "run_times": ["structure search with the learned potential PET-MAD and D3 (171 atoms): 353 s on 16 vCPUs (Intel Xeon).", "r²SCAN+rVV10 potentials and edges of a bulk crystal in our DFT code, 2 runs (2 to 15 atoms): 8 to 13 s each on 16 vCPUs (AMD EPYC, Intel Xeon).", "HSE06 band edges of a bulk crystal in our DFT code, 2 runs (2 to 15 atoms): 10 to 19 s each on 16 vCPUs (AMD EPYC, Intel Xeon).", "r²SCAN+rVV10 relaxation of a slab in our DFT code, 3 runs (66 to 171 atoms): 43 to 445 s each on 16 vCPUs (AMD EPYC).", "r²SCAN+rVV10 single point of a slab in our DFT code, 3 runs (66 to 171 atoms): 27 to 193 s each on 16 vCPUs (AMD EPYC)."]}